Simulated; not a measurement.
{"title": "Br dissolved in Ta₄N₅, between its sites and at its vacancies", "series": ["Br in conducting nitrides, at vacancies", "Br in conducting nitrides, between the sites", "Light impurities in Ta₄N₅, at N vacancies", "Light impurities in Ta₄N₅, at Ta vacancies", "Light impurities in Ta₄N₅, between the sites"], "method": "Plane-wave PAW DFT in VASP 6.6.1, in a neutral periodic cell of the ideal crystal, of fixed size, with no spin–orbit coupling. The supercells have no spin, though PBEsol tested the guest's main structures for a moment. The learned potentials PET-MAD-S 1.6 and PET-OMat-S 1.0 proposed structures and shaped the optimiser's steps, and give none of the values. r²SCAN relaxed them with quicker settings: a coarse 2×2×2 k-mesh, a smearing of 0.2 eV, a cutoff of 400 eV, and softer PAW datasets, some with fewer semicore shells. Those also gave the guest's force constants, by central differences with the host held still. Its final energies are single points at 500 eV, with the recommended or harder datasets, on a 5×5×5 mesh in the coarse mesh's density (Harris's energy), extrapolated from a smearing of 0.1 eV to none. For those each structure was given any symmetry that it had within 0.1 Å, and stretched to those datasets' lattice, which was relaxed at 800 eV. r²SCAN+rVV10, PBEsol and RPBE gave single points at those structures on the coarse mesh, stretched to each one's own lattice (for r²SCAN+rVV10 only to first order, by the pressure), and take r²SCAN's correction for the mesh and its force constants. Each relaxed its own gases and elements.", "search": "Each potential relaxed the guest from starts all over the crystal and within 2.8 Å of each vacancy, and shook the lowest forms. Forms with a neighbour of another element in the vacancy, and the guest at that neighbour's site, were also sought. r²SCAN screened the unlike low ones by single points, and relaxed the likeliest. A lower form can be missed, and the guest meets no other defect or guest. Twenty random cases were searched again, harder and from another seed but with the same potentials. They gave no lower interstitial, and one trap that was 0.04 eV lower. ", "definitions": "A solution energy is that of putting one guest atom in the crystal, in the lowest form found, and is positive where that costs energy. It's static unless it has the zero-point energies, of the guest and the gas alone. At a vacancy the guest may take the empty site or lie beside it, and the removed atom joins its own pure element (N₂ gas; body-centred cubic Ta), so those energies are lower in a crystal that is poor in that element, and the sites are not for one equilibrium. A binding energy is that gained when an interstitial guest meets a vacancy that is already there. A solubility is the guests per host atom in equilibrium with 1 bar of each named gas, for an ideal gas and guests that don't meet. Above about −2 it only says how far the guest's activity must fall for the solution to be dilute, and any compound that the guest forms with the host would cap it. Values at a temperature count the guest's own harmonic vibrations and its equivalent places, but not the host's vibrations, expansion, melting or changes of phase, which can be worth a decade or two. A relaxation volume is the defect's swelling of the crystal at a fixed shape: the rise in the cell's pressure times its volume, over the bulk modulus for an even scaling of the perfect crystal. A free crystal's can differ much where the crystal is anisotropic or its atoms shift under pressure, and a small one even in sign. The strain energy is roughly what the even swelling would release, and hasn't been taken off.", "known_errors": "We found no sound measurement for this sort of guest and host, so these values are unchecked. In tests, a still finer mesh moved solution and binding energies by up to 0.07 eV (6%) in eight cases, harder datasets at 600 eV by up to 0.04 eV (1%) in six, and a self-consistent density moved five solution energies by up to 0.03 eV (1%). Seventeen metals' vacancies were within 3% of a second program's. The fine mesh's own correction can be 0.6 eV (20 to 60%), so the other methods, which borrow it, aren't wholly independent. The cell's size wasn't tested. Relaxation volumes come from the coarse mesh, and were up to 12% off for five interstitials, and probably about 20% for copper's vacancy, though one doubtful test gave 50%.", "doubts": ["Some of these results are doubtful; see the notes after them."], "host": {"name": "Ta₄N₅", "structure": "rock salt with ordered vacancies on a fifth of the metal sites", "space_group": "I4/m (87)", "r²SCAN lattice constants, Å": [6.871, 6.871, 4.273], "r²SCAN bulk modulus, under a uniform stretch with no relaxation, GPa": 336, "supercell": "135 sites, about 13 Å or more from their images", "formation energy, eV per atom": {"r²SCAN": -1.24, "r²SCAN+rVV10": -1.31, "PBEsol": -1.26, "RPBE": -0.89}, "r²SCAN mean Bader charges, e": {"Ta": 2.13, "N": -1.7}}, "forms": {"as an interstitial": {"solution energy, eV": {"from Br₂ gas": {"static": {"r²SCAN": 6.48, "r²SCAN+rVV10": 6.18, "PBEsol": 6.29, "RPBE": 6.96}, "with zero-point energies": {"r²SCAN": 6.52, "r²SCAN+rVV10": 6.22, "PBEsol": 6.33, "RPBE": 7.0}}, "from HBr, leaving H₂": {"static": {"r²SCAN": 7.02, "r²SCAN+rVV10": 6.71, "PBEsol": 6.82, "RPBE": 7.43}, "with zero-point energies": {"r²SCAN": 7.04, "r²SCAN+rVV10": 6.74, "PBEsol": 6.84, "RPBE": 7.46}}}, "agreement": "r²SCAN, r²SCAN+rVV10, PBEsol and RPBE put the static solution energy from Br₂ gas from 6.18 to 6.96 eV, a spread of 12% of r²SCAN's value.", "log₁₀ of the solubility in this form": {"under Br₂": {"100 °C": {"r²SCAN": -93.9, "r²SCAN+rVV10": -89.8, "PBEsol": -91.3, "RPBE": -100.3}, "400 °C": {"r²SCAN": -54.7, "r²SCAN+rVV10": -52.4, "PBEsol": -53.2, "RPBE": -58.2}, "800 °C": {"r²SCAN": -36.4, "r²SCAN+rVV10": -35.0, "PBEsol": -35.5, "RPBE": -38.7}}, "under HBr and H₂": {"100 °C": {"r²SCAN": -101.6, "r²SCAN+rVV10": -97.4, "PBEsol": -98.8, "RPBE": -107.2}, "400 °C": {"r²SCAN": -59.1, "r²SCAN+rVV10": -56.8, "PBEsol": -57.6, "RPBE": -62.2}, "800 °C": {"r²SCAN": -39.4, "r²SCAN+rVV10": -37.9, "PBEsol": -38.4, "RPBE": -41.3}}}, "r²SCAN's lowest form": {"form": "The guest lies 1.48 Å from the nearest site, which is one of N. Site with no atom of its own within 0.7 Å: N (1.5 Å from the guest). An atom of N (2.4 Å from the guest) lies off the sites, or shares one.", "guest's nearest atoms' distances, Å": {"N": [2.44, 2.49, 2.49, 2.49, 2.49, 2.83], "Ta": [2.55, 2.55, 2.55, 2.55]}, "guest's Bader charge, e": -0.38, "guest's Bader volume, Å³": 15.3, "quanta of the guest's vibrations, meV": [31, 31, 37], "relaxation volume, Å³": 12.6, "strain energy of the fixed cell, eV": 0.11, "atoms around the guest (x y z from it, Å)": "N 0.00 0.00 -2.44; N -2.28 0.70 0.69; N -0.70 -2.28 0.69; N 0.70 2.28 0.69; N 2.28 -0.70 0.69; Ta -0.71 -1.87 -1.58; Ta -1.87 0.71 -1.58; Ta 1.87 -0.71 -1.58; Ta 0.71 1.87 -1.58; N 0.00 0.00 2.83; Ta -2.81 -1.55 0.69; Ta -1.55 2.81 0.69; Ta 1.55 -2.81 0.69; Ta 2.81 1.55 0.69; N -2.79 -1.27 -1.45; N 1.27 -2.79 -1.45; N -1.27 2.79 -1.45; N 2.79 1.27 -1.45"}}, "at the N vacancy": {"site": "N has 2 kinds of site, and its lowest vacancy found is on the Wyckoff site 8h alone, and on the site 2b with the guest, so the binding energy includes that move.", "lone vacancy's formation energy, eV": {"r²SCAN": 2.77, "r²SCAN+rVV10": 2.97, "PBEsol": 2.93, "RPBE": 2.14}, "solution energy, with the making of the vacancy, eV": {"from Br₂ gas": {"static": {"r²SCAN": 4.95, "r²SCAN+rVV10": 4.95, "PBEsol": 5.09, "RPBE": 4.91}, "with zero-point energies": {"r²SCAN": 4.98, "r²SCAN+rVV10": 4.98, "PBEsol": 5.12, "RPBE": 4.94}}, "from HBr, leaving H₂": {"static": {"r²SCAN": 5.49, "r²SCAN+rVV10": 5.49, "PBEsol": 5.63, "RPBE": 5.39}, "with zero-point energies": {"r²SCAN": 5.5, "r²SCAN+rVV10": 5.5, "PBEsol": 5.64, "RPBE": 5.41}}}, "binding energy, eV": {"static": {"r²SCAN": 4.31, "r²SCAN+rVV10": 4.2, "PBEsol": 4.12, "RPBE": 4.18}, "with zero-point energies": {"r²SCAN": 4.32, "r²SCAN+rVV10": 4.21, "PBEsol": 4.13, "RPBE": 4.19}}, "agreement": "r²SCAN, r²SCAN+rVV10, PBEsol and RPBE put the static binding energy from 4.12 to 4.31 eV, a spread of 4% of r²SCAN's value.", "log₁₀ of the vacancies per host atom that would trap half of the guests": {"100 °C": {"r²SCAN": -58.6, "r²SCAN+rVV10": -57.1, "PBEsol": -56.1, "RPBE": -57.0}, "400 °C": {"r²SCAN": -32.7, "r²SCAN+rVV10": -31.9, "PBEsol": -31.3, "RPBE": -31.8}, "800 °C": {"r²SCAN": -20.7, "r²SCAN+rVV10": -20.2, "PBEsol": -19.8, "RPBE": -20.1}}, "in r²SCAN": {"form": "The guest is on a site of N, 0.4 Å from its centre.", "guest's nearest atoms' distances, Å": {"Ta": [2.55, 2.55, 2.55, 2.55], "N": [2.86, 2.86, 2.86, 2.86, 3.06, 3.06, 3.06, 3.06]}, "guest's Bader charge, e": -0.62, "guest's Bader volume, Å³": 19.9, "quanta of the guest's vibrations, meV": [12, 34, 34], "relaxation volume, Å³": 16.4, "strain energy of the fixed cell, eV": 0.19, "atoms around the guest (x y z from it, Å)": "Ta 2.34 -0.94 0.42; Ta 0.94 2.34 0.42; Ta -0.94 -2.34 0.42; Ta -2.34 0.94 0.42; N -2.20 0.64 -1.72; N -0.64 -2.20 -1.72; N 0.64 2.20 -1.72; N 2.20 -0.64 -1.72; N 1.25 -2.77 0.39; N -1.25 2.77 0.39; N 2.77 1.25 0.39; N -2.77 -1.25 0.39; N -2.12 0.62 2.50; N -0.62 -2.12 2.50; N 0.62 2.12 2.50; N 2.12 -0.62 2.50"}}, "at the Ta vacancy": {"lone vacancy's formation energy, eV": {"r²SCAN": 1.9, "r²SCAN+rVV10": 2.14, "PBEsol": 3.01, "RPBE": 1.86}, "solution energy, with the making of the vacancy, eV": {"from Br₂ gas": {"static": {"r²SCAN": 7.33, "r²SCAN+rVV10": 7.33, "PBEsol": 8.03, "RPBE": 7.57}, "with zero-point energies": {"r²SCAN": 7.36, "r²SCAN+rVV10": 7.36, "PBEsol": 8.05, "RPBE": 7.6}}, "from HBr, leaving H₂": {"static": {"r²SCAN": 7.87, "r²SCAN+rVV10": 7.87, "PBEsol": 8.56, "RPBE": 8.05}, "with zero-point energies": {"r²SCAN": 7.88, "r²SCAN+rVV10": 7.87, "PBEsol": 8.56, "RPBE": 8.06}}}, "binding energy, eV": {"static": {"r²SCAN": 1.05, "r²SCAN+rVV10": 0.99, "PBEsol": 1.27, "RPBE": 1.25}, "with zero-point energies": {"r²SCAN": 1.06, "r²SCAN+rVV10": 1.0, "PBEsol": 1.28, "RPBE": 1.26}}, "agreement": "r²SCAN, r²SCAN+rVV10, PBEsol and RPBE put the static binding energy from 0.99 to 1.27 eV, a spread of 27% of r²SCAN's value.", "log₁₀ of the vacancies per host atom that would trap half of the guests": {"100 °C": {"r²SCAN": -15.4, "r²SCAN+rVV10": -14.6, "PBEsol": -18.3, "RPBE": -18.0}, "400 °C": {"r²SCAN": -9.0, "r²SCAN+rVV10": -8.6, "PBEsol": -10.7, "RPBE": -10.5}, "800 °C": {"r²SCAN": -6.1, "r²SCAN+rVV10": -5.8, "PBEsol": -7.1, "RPBE": -7.0}}, "in r²SCAN": {"form": "The guest is on a site of N, 0.27 Å from its centre. Site with no atom of its own within 0.7 Å: Ta (1.8 Å from the guest). An atom of N (2.8 Å from the guest) lies off the sites, or shares one.", "guest's nearest atoms' distances, Å": {"Ta": [2.54, 2.55, 2.66], "N": [2.84, 2.92, 3.05, 3.05, 3.05, 3.07, 3.07, 3.17, 3.17, 3.24, 3.25, 3.25, 3.26]}, "guest's Bader charge, e": -0.57, "guest's Bader volume, Å³": 21.7, "quanta of the guest's vibrations, meV": [13, 23, 34], "relaxation volume, Å³": 15.0, "strain energy of the fixed cell, eV": 0.16, "atoms around the guest (x y z from it, Å)": "Ta 2.43 -0.72 0.00; Ta -2.18 1.32 0.00; Ta 1.05 2.45 0.00; N -2.14 -1.87 0.00; N -2.85 -0.62 0.00; N -2.01 0.90 -2.11; N -2.01 0.90 2.11; N 1.56 -2.62 0.00; N -0.50 -2.02 -2.26; N -0.50 -2.02 2.26; N 2.29 -0.44 2.15; N 2.29 -0.44 -2.15; N -1.07 3.06 0.00; N 0.76 2.34 2.12; N 0.76 2.34 -2.12; N 2.92 1.45 0.00; Ta -2.50 -1.39 -1.94; Ta -2.50 -1.39 1.94"}}}, "notes_on_the_results": {"doubts": ["This crystal has empty places, and in the lowest interstitial at least one of its atoms has left its own site, which may take a high barrier. By the quicker settings, the guest in the undisturbed crystal lies about 1.3 eV higher, and would have a higher solution energy, a stronger binding to vacancies and perhaps a lower barrier, by up to that much."]}, "run_times": ["a perfect crystal, relaxed in r²SCAN in VASP, 3 runs (1 to 9 atoms): 60 to 4,619 s each on 32 vCPUs (AMD EPYC).", "a perfect crystal, relaxed in PBEsol in VASP, 2 runs (1 to 9 atoms): 65 to 3,890 s each on 32 vCPUs (AMD EPYC, Intel Xeon).", "a perfect crystal, relaxed in RPBE in VASP, 2 runs (1 to 9 atoms): 53 to 4,510 s each on 32 vCPUs (AMD EPYC).", "a perfect crystal, relaxed in r²SCAN+rVV10 in VASP, 2 runs (1 to 9 atoms): 73 to 2,811 s each on 32 vCPUs (AMD EPYC).", "a reference gas, relaxed in r²SCAN in VASP, with its vibrations, 4 runs (2 atoms): 171 to 351 s each on 16 vCPUs (AMD EPYC).", "a reference gas, relaxed in PBEsol in VASP, with its vibrations, 4 runs (2 atoms): 78 to 195 s each on 16 vCPUs (AMD EPYC).", "a reference gas, relaxed in RPBE in VASP, with its vibrations, 4 runs (2 atoms): 80 to 185 s each on 16 vCPUs (AMD EPYC).", "a reference gas, relaxed in r²SCAN+rVV10 in VASP, with its vibrations, 4 runs (2 atoms): 389 to 1,448 s each on 16 vCPUs (AMD EPYC).", "single points in r²SCAN and r²SCAN+rVV10 in VASP, with Bader charges by critic2, and r²SCAN's levels on the fine mesh, 8 runs (134 to 136 atoms): 3,514 to 11,169 s each on 32 vCPUs (AMD EPYC, Intel Xeon).", "a PBEsol single point in VASP, on the coarse mesh, 8 runs (134 to 136 atoms): 820 to 1,352 s each on 16 vCPUs (AMD EPYC, Intel Xeon).", "a RPBE single point in VASP, on the coarse mesh, 8 runs (134 to 136 atoms): 890 to 1,352 s each on 16 vCPUs (AMD EPYC, Intel Xeon).", "a search for forms and paths with the learned potential PET-MAD-S 1.6, which only proposes structures (136 atoms): 9,346 s on 8 vCPUs (Intel Xeon).", "a search for forms and paths with the learned potential PET-OMat-S 1.0, which only proposes structures (136 atoms): 3,652 s on 8 vCPUs (Intel Xeon).", "the choice of the next runs, with any further paths from the learned potential PET-MAD-S 1.6, 11 runs: 3 to 51 s each on 4 vCPUs (AMD EPYC).", "a r²SCAN single point in VASP, to screen a proposed structure, 102 runs (134 to 136 atoms): 564 to 2,098 s each on 16 vCPUs (AMD EPYC, Intel Xeon).", "a r²SCAN relaxation in VASP, with the guest's force constants, 8 runs (135 to 136 atoms): 3,588 to 11,726 s each on 32 vCPUs (AMD EPYC).", "a r²SCAN search for a saddle in VASP, with the guest's force constants and a descent to its ends, 4 runs (136 atoms): 5,447 to 19,956 s each on 32 vCPUs (AMD EPYC, Intel Xeon).", "PBEsol single points in VASP, with and without spin, 4 runs (135 to 136 atoms): 2,101 to 2,458 s each on 16 vCPUs (AMD EPYC, Intel Xeon).", "a search for single sites' forms with the learned potential PET-MAD-S 1.6, which only proposes structures, 2 runs (134 atoms): 844 to 1,508 s each on 4 vCPUs (AMD EPYC).", "a search for single sites' forms with the learned potential PET-OMat-S 1.0, which only proposes structures, 2 runs (134 atoms): 623 to 986 s each on 4 vCPUs (AMD EPYC).", "a r²SCAN relaxation in VASP, 3 runs (134 atoms): 2,494 to 3,855 s each on 32 vCPUs (AMD EPYC, Intel Xeon).", "a search for the guest's forms at a vacancy with the learned potential PET-MAD-S 1.6, which only proposes structures, 4 runs (135 atoms): 280 to 1,014 s each on 8 vCPUs (AMD EPYC, Intel Xeon).", "a search for the guest's forms at a vacancy with the learned potential PET-OMat-S 1.0, which only proposes structures, 2 runs (135 atoms): 264 to 317 s each on 8 vCPUs (AMD EPYC)."]}